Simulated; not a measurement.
{"film": "amorphous In–Ga–Zn oxide (In:Ga:Zn = 1:1:4)", "defect": "one H in an oxygen vacancy", "series": "Single H atoms in oxygen vacancies in amorphous In–Ga–Zn oxide (In:Ga:Zn = 1:1:4), from site to site", "method": "Plane-wave PAW DFT in our DFT code, at the one k-point (¼, ¼, ¼) and at the film's own fixed lattice. r²SCAN found the structures, with the middle of a smooth cutoff at 330 eV in the searches and then at 540 eV. HSE06, DD-PBE0 and HISS are single points at those structures, at 510 eV. DD-PBE0 has 1/ε∞ = 0.272 of exact exchange, by the film's calculated ε∞, and HISS is a double range-separated hybrid. An even number of electrons was relaxed without spin, and then tested for a lower magnetic state in r²SCAN, but in the hybrids only at saddles with a narrow gap. \"HSE06, relaxed\" is no single point, but has each structure converged again in HSE06. At each charge DFT relaxed starting structures about the site, and for a full shell that stayed there a learned potential proposed more. The lowest form at the site was taken, which needn't be the lowest in the cell. Where hops were searched, it then settled, step by step, into any lower minimum that it reaches with its electrons kept, either over less than 0.2 eV or, if that minimum is no hop away, by a way no higher than its lowest hop. Values are for the settled form unless they say otherwise. Only forms with the H on metal were searched, and a hydroxyl beside trapped electrons may lie lower. Further electrons count as the defect's if a metal within 4.2 Å of the H has a good share of them, so their trap may be a new bond beside it. Some starts at −1 moved metals or an O by 1 to 3 Å to make room for one, and how fast such a form arises is unknown. The learned potential followed up only the first round of those starts, and only where that gave a new or lower form. A hop moves an O or H by over 1.5 Å to another site, or changes what an H is bonded to. It keeps any trapped electrons at every minimum and saddle on its way, and in r²SCAN has a barrier back of at least 0.15 eV. Its barrier is r²SCAN's highest saddle over the start, with no zero-point energy or correction for images. Where it has several, those within 0.1 eV of that one were tested too, and some lower ones, as where its prefactor is large. Its rate adds the waiting time over any of them that lengthens the wait by a quarter or more in some method. An untested one may still be the slowest. A rate is along that one way, and counts no time in any minimum but the start. A hop's end may fall further. A single hop may be undone, so these aren't the activation energies of diffusion. Climbing-image nudged elastic bands (NEBs) ran towards the likeliest neighbouring minima. A saddle was sought at each hump, and any that converged was relaxed down both sides, until saddles, or NEBs with no hump, joined the two ends, or a few rounds had run. The lowest hops found are given, with each sort of end in turn. Rates are from harmonic transition-state theory with quantum modes and no thermal expansion, times Skodje and Truhlar's tunnelling factor for a parabolic barrier. A prefactor is one saddle's rate divided by exp(−barrier/kT), so it includes the zero-point energy, which the barrier leaves out. Every method's rate has r²SCAN's prefactor, in which any other mode within 15 cm⁻¹ of zero counts as 15. The modes are the whole cell's, at the lower cutoff. Structures and charges are r²SCAN's. In, Ga and Zn count as bonded to O within 2.65, 2.35 and 2.5 Å, and to H within 2.45, 2.2 and 2.25. A bond to O is broken or made if it passes that by 0.15 Å on both sides. Coordinates are in Å from the O, the vacant site, the H or the middle of two H.", "film's_making": "The film is modelled by 6 cubic, periodic and stoichiometric cells of 156 atoms, with no surface and no hydrogen of their own. A learned potential cooled each from a melt, at 10 K/ps from 1,900 to 700 K, at no pressure. 2 more of this film's cells were dropped for beginning to crystallise. r²SCAN relaxed the cells to zero pressure, though a cube keeps a shear stress of about 1 GPa, and aged them: it put a vacancy (neutral, and +2) or a proton at each O, or a hydride beside each metal atom, relaxed, undid that and relaxed again, and kept any form that was over 0.04 eV lower with no O–O or metal–metal bond. A wider search can still find lower ones. A sputtered or ALD film isn't made so, and its structure may differ.", "known_errors": "At 34 sites r²SCAN's search was repeated with twice the effort and another seed. Of their 50 lowest barriers, 37 stayed within 0.05 eV. The rest moved by a median of 24%, and three several-fold, mostly as the defect began in another form. At the full cutoff and with opposite finite differences, 12 hops' r²SCAN prefactors moved by 0.08 of a decade (root mean square; 20%), but the harmonic approximation itself wasn't tested. Converged again in cells eight times as large, in r²SCAN at the lower cutoff, 61 barriers moved by 0.10 eV (root mean square; 12% of their mean), and most where the defect rearranges the film widely. Nine more had saddles whose filled level lay over r²SCAN's conduction edge or within 0.3 eV of it, and at least four of those ionised. Even with their electrons kept at the defect, the nine fell by 25% on average (17% in HSE06 at those structures), and two by over 75%. At the same structures, 31 r²SCAN barriers differed in VASP by 0.05 eV (root mean square; 6%). Against the RPA at the same structures, 36 barriers of defects with H were on average 12% lower in r²SCAN, and 7 to 8% in HSE06 and DD-PBE0, while HISS's scattered by 12%. For 24 of bare vacancies, the root mean square difference was 5% in HSE06 and DD-PBE0, 10% in r²SCAN and 14% in HISS.", "lab_check": "We found no measured barrier or rate that is known to be this defect's, so these values are unchecked. Models of films' anneals and transistors' drift that were built on like calculations have missed their tests against measurements.", "cell": {"atoms": "In12 Ga12 Zn48 O84", "side_Å": 12.46, "film's_density_g/cm³": 5.7}, "site": "cell 3, site 113 (GaZn3), an O that was chosen at random, apart from its cell's others", "charges": [{"charge": "+1", "start": {"vacant_O_site_in_the_perfect_film": {"its_metals_(and_how_many_O_each_has)": "Ga at 1.78 Å (4 O), Zn at 1.96 Å (4 O), Zn at 2.04 Å (4 O), Zn at 2.38 Å (5 O)", "Bader_charge_e": -1.3, "electron's_potential_energy_over_the_mean_at_O_eV": -0.1}, "hydrogen_is": "H on metal", "hydrogen": [{"nearest_O_Å": 2.604, "its_metals": "Ga at 1.58 Å (4 O), Zn at 1.75 Å (3 O)", "Bader_charge_e": -0.44}]}, "search": "62 relaxations at neighbouring places, 38 NEBs and 46 saddles", "hops": [{"hop": "from H on metal to a hydroxyl", "saddles_on_the_way": 2, "H_moves_Å": [2.35], "film's_change": {"furthest_move": "O by 1.01 Å", "move_over_0.5_Å": "2 O, 4 Zn and 1 In", "bonds_broken": "1 In–O, 1 Ga–O and 2 Zn–O", "bonds_made": "4 Zn–O"}, "saddle": {"its_unstable_mode_moves_most": "H", "hydrogen": [{"nearest_O_Å": 1.463, "its_metals": "Ga at 1.75 Å (3 O), Zn at 2.19 Å (3 O)", "Bader_charge_e": 0.03}], "atoms_within_3.5_Å_of_the_moving_H_xyz": "H 0.00 0.00 0.00; O -0.34 -1.41 0.18; Ga -0.88 1.49 -0.25; Zn 1.80 1.16 -0.43; Zn 0.03 -0.79 2.22; Zn 1.38 -1.88 -0.64; O -2.44 0.49 -0.49; Zn -1.90 -1.28 -1.22; O 1.81 -0.30 1.92; O 2.31 -0.35 -1.45; O -1.62 0.19 2.47; Zn -2.85 -0.52 1.22; Zn 1.74 1.51 2.46; O -1.69 2.77 0.98; O -1.05 2.86 -1.56; O -1.25 -1.09 -3.02", "imaginary_wavenumber_cm⁻¹": 1155}, "end": {"hydrogen_is": "a hydroxyl", "hydrogen": [{"nearest_O_Å": 0.969, "next_O_Å": 2.56, "between_those_O_Å": 2.93, "nearest_O's_metals": "Zn at 1.99 Å (4 O), Zn at 2.08 Å (4 O), Zn at 2.10 Å (4 O)", "Bader_charge_e": 0.53}], "trapped_electrons": {"of_the_highest_filled_level": "Ga with 3 O has 20% (and gains 0.84 e), Zn with 3 O has 13% (and gains 0.31 e)", "closest_of_those_metals": "Ga–Zn at 2.46 Å, against 3.24 in the perfect film"}}, "end_over_the_start_eV": {"r²SCAN": 0.02, "HSE06": -0.07, "DD-PBE0": -0.06, "HISS": 0.03, "HSE06, relaxed": -0.07}, "barrier_eV": {"r²SCAN": 0.99, "HSE06": 1.01, "DD-PBE0": 1.04, "HISS": 1.25, "HSE06, relaxed": 1.02}, "barrier's_range_across_methods": {"eV": 0.27, "percent_of_their_mean": 25}, "zero-point_change_eV": -0.09, "rates": {"100 °C": {"prefactor_THz": 60.0, "log10_of_the_rate_per_second": {"r²SCAN": 0.5, "HSE06": 0.1, "DD-PBE0": -0.3, "HISS": -3.1, "HSE06, relaxed": 0.1}, "range_in_decades": 3.6, "H's_rate_over_D's": 3.5}, "250 °C": {"prefactor_THz": 20.0, "log10_of_the_rate_per_second": {"r²SCAN": 3.8, "HSE06": 3.6, "DD-PBE0": 3.2, "HISS": 1.2, "HSE06, relaxed": 3.5}, "range_in_decades": 2.6, "H's_rate_over_D's": 2.2}, "400 °C": {"prefactor_THz": 12.0, "log10_of_the_rate_per_second": {"r²SCAN": 5.7, "HSE06": 5.5, "DD-PBE0": 5.3, "HISS": 3.7, "HSE06, relaxed": 5.5}, "range_in_decades": 2.0, "H's_rate_over_D's": 1.8}}}, {"hop": "from H on metal to a hydroxyl", "saddles_on_the_way": 2, "H_moves_Å": [2.02], "film's_change": {"furthest_move": "O by 0.95 Å", "move_over_0.5_Å": "2 O, 4 Zn and 1 In", "bonds_broken": "1 In–O, 1 Ga–O and 2 Zn–O", "bonds_made": "6 Zn–O"}, "saddle": {"its_unstable_mode_moves_most": "H", "hydrogen": [{"nearest_O_Å": 1.516, "its_metals": "Ga at 1.80 Å (3 O), Zn at 1.80 Å (3 O)", "Bader_charge_e": -0.07}], "atoms_within_3.5_Å_of_the_moving_H_xyz": "H 0.00 0.00 0.00; O 0.92 1.10 -0.49; Ga -1.70 -0.53 0.24; Zn 0.97 -1.45 0.46; O -2.03 0.84 -1.07; O 2.16 -0.25 1.50; In -0.49 2.29 -1.42; Zn 1.87 1.67 1.19; Zn -1.09 1.86 1.86; O -2.60 0.67 1.50; Zn 2.46 0.80 -1.71; O 1.40 -2.65 -0.91; Zn 0.78 -0.59 3.03; O 0.87 -2.38 2.31; O -1.00 3.26 0.46; O 0.66 2.26 2.58", "imaginary_wavenumber_cm⁻¹": 1077}, "end": {"hydrogen_is": "a hydroxyl", "hydrogen": [{"nearest_O_Å": 0.976, "next_O_Å": 2.37, "between_those_O_Å": 2.71, "nearest_O's_metals": "Zn at 2.03 Å (4 O), Zn at 2.11 Å (4 O), In at 2.12 Å (5 O)", "Bader_charge_e": 0.53}], "trapped_electrons": {"in_a_bond_whose_level_is_mixed_with_r²SCAN's_highest_valence_state,_or_lies_under_it": "Ga with 3 O (and gains 0.78 e), Zn with 3 O (and gains 0.40 e)", "closest_of_those_metals": "Ga–Zn at 2.49 Å, against 3.24 in the perfect film"}}, "end_over_the_start_eV": {"r²SCAN": -0.08, "HSE06": -0.15, "DD-PBE0": -0.13, "HISS": 0.0, "HSE06, relaxed": -0.14}, "barrier_eV": {"r²SCAN": 1.0, "HSE06": 1.04, "DD-PBE0": 1.08, "HISS": 1.29, "HSE06, relaxed": 1.05}, "barrier's_range_across_methods": {"eV": 0.29, "percent_of_their_mean": 26}, "zero-point_change_eV": -0.08, "rates": {"100 °C": {"prefactor_THz": 23.0, "log10_of_the_rate_per_second": {"r²SCAN": -0.2, "HSE06": -0.7, "DD-PBE0": -1.2, "HISS": -4.1, "HSE06, relaxed": -0.8}, "range_in_decades": 3.9, "H's_rate_over_D's": 3.1}, "250 °C": {"prefactor_THz": 8.6, "log10_of_the_rate_per_second": {"r²SCAN": 3.3, "HSE06": 2.9, "DD-PBE0": 2.6, "HISS": 0.5, "HSE06, relaxed": 2.8}, "range_in_decades": 2.8, "H's_rate_over_D's": 2.1}, "400 °C": {"prefactor_THz": 5.6, "log10_of_the_rate_per_second": {"r²SCAN": 5.2, "HSE06": 4.9, "DD-PBE0": 4.7, "HISS": 3.1, "HSE06, relaxed": 4.9}, "range_in_decades": 2.2, "H's_rate_over_D's": 1.8}}}, {"hop": "H moves among the metals", "saddles_on_the_way": 1, "H_moves_Å": [3.62], "film's_change": {"furthest_move": "Zn by 0.50 Å", "bonds_broken": "1 Zn–O", "bonds_made": "2 Zn–O"}, "saddle": {"its_unstable_mode_moves_most": "H", "hydrogen": [{"nearest_O_Å": 2.556, "its_metals": "Zn at 1.69 Å (3 O)", "Bader_charge_e": -0.4}], "atoms_within_3.5_Å_of_the_moving_H_xyz": "H 0.00 0.00 0.00; Zn 1.23 0.08 1.15; Zn 0.43 0.63 -2.14; O 1.84 -1.68 0.58; O -1.86 1.74 0.59; O 1.28 2.23 0.91; Zn 1.98 -1.55 -1.38; O -0.47 2.29 -1.71; Ga -2.02 0.53 2.04; O 2.34 0.66 -1.85; Zn -2.41 1.46 -1.36; O -1.89 -2.36 -1.04; In -0.38 3.22 0.24; Zn 2.71 1.85 -0.35; Zn 0.74 -3.00 1.50", "imaginary_wavenumber_cm⁻¹": 446}, "end": {"hydrogen_is": "H on metal", "hydrogen": [{"nearest_O_Å": 2.552, "its_metals": "Zn at 1.61 Å (3 O), Zn at 1.74 Å (3 O)", "Bader_charge_e": -0.39}]}, "end_over_the_start_eV": {"r²SCAN": 1.31, "HSE06": 1.37, "DD-PBE0": 1.37, "HISS": 1.45, "HSE06, relaxed": 1.36}, "barrier_eV": {"r²SCAN": 1.92, "HSE06": 2.02, "DD-PBE0": 2.04, "HISS": 2.25, "HSE06, relaxed": 2.01}, "barrier's_range_across_methods": {"eV": 0.33, "percent_of_their_mean": 16}, "zero-point_change_eV": -0.09, "rates": {"100 °C": {"prefactor_THz": 100.0, "log10_of_the_rate_per_second": {"r²SCAN": -12.0, "HSE06": -13.2, "DD-PBE0": -13.6, "HISS": -16.4, "HSE06, relaxed": -13.2}, "range_in_decades": 4.5, "H's_rate_over_D's": 2.2}, "250 °C": {"prefactor_THz": 56.0, "log10_of_the_rate_per_second": {"r²SCAN": -4.8, "HSE06": -5.7, "DD-PBE0": -5.9, "HISS": -8.0, "HSE06, relaxed": -5.6}, "range_in_decades": 3.2, "H's_rate_over_D's": 1.8}, "400 °C": {"prefactor_THz": 42.0, "log10_of_the_rate_per_second": {"r²SCAN": -0.8, "HSE06": -1.5, "DD-PBE0": -1.7, "HISS": -3.2, "HSE06, relaxed": -1.4}, "range_in_decades": 2.5, "H's_rate_over_D's": 1.6}}}]}], "note_on_the_runs": "A run of rough relaxations has up to four, with the time of all and the steps of the longest.", "run_times": ["rough r²SCAN relaxations of a search, in our DFT code, 27 runs (156 atoms): 283 to 592 s each on 8 vCPUs (AMD EPYC, Intel Xeon).", "rough r²SCAN bands, with their saddles and descents, in our DFT code, 38 runs (156 atoms): 118 to 1,975 s each on 8 vCPUs (AMD EPYC, Intel Xeon).", "r²SCAN saddle search and single point, in our DFT code, 3 runs (156 atoms): 249 to 304 s each on 8 vCPUs (AMD EPYC).", "single points in HSE06, DD-PBE0, HISS, with the search for lower states, in our DFT code, 6 runs (156 atoms): 43 to 75 s each on one H200.", "HSE06 saddle search and single point, in our DFT code, 3 runs (156 atoms): 22 to 35 s each on one H200.", "r²SCAN relaxation and single point, in our DFT code, 3 runs (156 atoms): 223 to 243 s each on 8 vCPUs (AMD EPYC).", "HSE06 relaxation and single point, in our DFT code, 3 runs (156 atoms): 25 to 32 s each on one H200.", "the whole cell's rough r²SCAN force constants, by finite differences, in our DFT code, 4 runs (156 atoms): 150 to 239 s each on one H200."]}